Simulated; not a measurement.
{"formula": "Ba3LaTc2O9", "space_group": "P6_3/mmc", "property": "plasma frequency and Fermi velocity", "method": {"name": "r²SCAN", "program": "The DFT code and BoltzTraP2 26.3.1", "known_error": "In our tests on 28 metals, its plasma frequencies missed the measured ones by 13% in the median and were mostly too high, most of all in the magnets Fe and FeSn, at 1.7 and 2.6 times the measured."}, "notes": ["BoltzTraP2 interpolated the bands from 162 irreducible k-points. The sums over the Fermi surface are at 300 K, without spin–orbit coupling. The plasma frequency is Drude's, unscreened. All electrons are taken to have one mean free path λ, which isn't calculated. Correlations that make electrons heavier are left out.", "These are the figures of the magnetic order that is given, and can change much with that order.", "The remaining notes are on the crystal's structure and ground state.", "Without a U, r²SCAN can turn an insulating oxide or halide with moments into a metal.", "r²SCAN can give a metal moments that are too large, or that the real one lacks, and can choose the wrong order."], "caution": "Some of these results are doubtful; see the notes after them.", "values": {"plasma_frequency_eV": 0.63, "rms_fermi_velocity_1e5_m_per_s": 0.71, "resistivity_times_mean_free_path_1e-16_ohm_m2": 101, "lowest_plasma_frequency_eV": 0.05, "highest_plasma_frequency_eV": 0.77, "resistivity_times_mean_free_path_along_best_axis_1e-16_ohm_m2": 67.3, "resistivity_times_mean_free_path_along_worst_axis_1e-16_ohm_m2": null}, "structure": {"cell": {"a": 5.987, "c": 15.012}, "sites": [["Ba", "2b", 0, 0, 0.25], ["Ba", "4f", "1/3", "2/3", 0.1116], ["La", "2a", 0, 0, 0], ["Tc", "4f", "1/3", "2/3", 0.6675], ["O", "6h", 0.5072, 0.0144, 0.25], ["O", "12k", 0.178, 0.356, 0.5975]], "relaxed_in": "r²SCAN", "starting_structure": "a guess, made by putting other elements into another crystal's structure, and relaxing or resizing it with learned potentials"}, "ground_state": {"method": "r²SCAN", "program": "dft", "energy_above_hull_meV_per_atom": 18, "magnetic_order": "antiferromagnetic"}, "notes_on_the_results": {"notes": ["The plasma frequency is 0.77 eV in the ab plane and 0.05 along c, with a root mean square of 0.63. On their own k-mesh, these sums have 0.47 states per eV and atom at the Fermi level.", "The resistivity times λ is 67.3 × 10⁻¹⁶ Ω m² in the ab plane and 8700 along c, with a harmonic mean of 101. A product of over 999 isn't given as a value, since it is only rough, and the k-mesh's noise can make it far too low.", "A plasma frequency under 0.2 eV may be mostly the k-mesh's noise.", "The remaining notes are on the crystal's structure and ground state.", "The Tc ions lie on a symmetry axis and, by a rough count from the net moment, may have their d level partly filled. Uniform strains that split it led to no clearly lower state, but no run started from a Jahn–Teller distortion that alternates from ion to ion. So r²SCAN could have missed a gap that needs such a distortion, or an order of the orbitals or charges.", "The ground state's Fermi level lies about 0.2 eV below a gap of about 1.0 eV, with 2 holes between them for every 30 atoms."]}, "run_times": {"this_property": ["r²SCAN single point with band energies, 5 runs (30 atoms, 400 k-points, spin-polarised): from 85 s (bands at 25 k-points) to 7.2 min (bands at 320 k-points) on 16 vCPUs (Intel Xeon), summing to 20 min.", "BoltzTraP2, band interpolation and Boltzmann transport, 3 runs (30 atoms, 8 bands): from 2 s (25 irreducible k-points) to 3 s (162 irreducible k-points) on 4 vCPUs (AMD EPYC), summing to 7 s.", "Together these used 5.4 vCPU-hours."]}}